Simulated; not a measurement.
{"formula": "Mg2Pd2In", "space_group": "Immm", "property": "orbital make-up of the electronic states", "method": {"name": "r²SCAN, with Löwdin's projections of the states", "program": "our DFT code", "known_error": "In our tests on 61 crystals, our DFT code and VASP agreed within 0.05 eV on a centre and 1 point on a share nine times in ten, but another choice of orbitals often changes a share by 10 to 60% of itself, and typically moves a centre by 0.1 eV, or by 0.3 for an early metal's d and 0.7 for a metal's p."}, "notes": ["Our DFT code projects the states on free atoms' orbitals, made orthogonal by Löwdin's method, and our own script averages over energy, so counts and shares are approximate.", "A shell's centre is the mean energy of the middle 80% of its filled states, over all its element's atoms, and its marks are the means around their 10% and 90% points. Its count includes its share of the bonds, so a formally empty shell has one too.", "Energies are from the Fermi level, and states are counted down to −12 eV, or −17 for In 5s and In 5p. A shell may have gaps between its marks, so its centre is a mean and needn't be a level. Weight in a distant band can pull a mark far out, and the centre too.", "Densities of states are of both spins, and are converged to about 5%, except beside narrow peaks and in dips. Those at the Fermi level are averaged over about 0.1 eV, so beside a steep edge they take in its tail.", "The rest of the states lies in shells that aren't named, such as most elements' outer s, or in no orbital, as between the atoms. Most metals' empty p shells aren't projected on, so their neighbours' counts and shares take in part of that weight.", "These states are calculated without spin–orbit coupling, which would split In 5p."], "structure": {"cell": {"a": 4.378, "b": 5.694, "c": 7.415}, "sites": [["Mg", "4i", 0, 0, 0.306], ["Pd", "4g", 0, 0.2675, 0], ["In", "2b", 0, 0.5, 0.5]], "relaxed_in": "r²SCAN", "starting_structure": "a guess, made by putting other elements into a known structure and scaling its cell"}, "values": {"filled_shells": {"Pd 4d": {"electrons_per_atom": 9.5, "centre_eV": -3.3, "lower_mark_eV": -4.5, "upper_mark_eV": -2.1}, "In 5s": {"electrons_per_atom": 1.4, "centre_eV": -5.91, "lower_mark_eV": -7.9, "upper_mark_eV": -1.3}, "In 5p": {"electrons_per_atom": 2.8, "centre_eV": -3.08, "lower_mark_eV": -5.3, "upper_mark_eV": -0.4}}, "states_at_the_fermi_level_per_eV_per_atom": 0.33, "mean_states_per_eV_per_atom_in_ranges_from_the_fermi_level": {"−1.5 to 0 eV": 0.32, "−0.3 to 0 eV": 0.3, "0 to 0.3 eV": 0.35, "0 to 1.5 eV": 0.31}, "shares_at_the_fermi_level_percent": {"In 5p": 40, "Pd 4d": 20, "In 5s": 4, "the rest": 36}, "states_at_the_fermi_level_per_eV_per_atom_of_its_element": {"Pd 4d": 0.16, "In 5s": 0.071, "In 5p": 0.67}}, "ground_state": {"method": "r²SCAN", "program": "our DFT code", "energy_above_hull_meV_per_atom": 61, "magnetic_order": "none"}, "notes_on_the_results": {"notes": ["Within 1.5 eV of the Fermi level the density of states, per eV and atom and averaged over about 0.1 eV, is highest (0.40) at +0.35 eV. Within 1.5 eV of the Fermi level it is lowest (0.24) at +1.15 eV.", "The remaining notes are on the crystal's structure and ground state.", "Another structure of this formula, one built by analogy with a form of Ca₂Pd₂In, in space group R-3m, lies 33 meV per atom below the crystal."]}, "run_times": {"this_property": ["Our DFT code, r²SCAN single point with density of states (5 atoms, 10×10×10 k-mesh, 19×19×19 k-mesh for the density of states): 21 s on 16 vCPUs (Intel Xeon)."]}}